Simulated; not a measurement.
{"series": "The wires of PtSi (MnP type) along [100]", "what_changes": "the diameter, and with it the cross-section's shape and any surplus element", "about": "These values are gathered from the members' own records, and the series may have further members that aren't given here. A pair of members is compared in the methods that have both. The methods disagree on it if two put it in opposite orders, each by more than any stated margin, and it's otherwise too close to tell if one is within that margin. Signs are counted likewise. A percentage is null where the mean size is within the margin. Agreement between methods doesn't show that they're right.", "quantities": [{"quantity": "the ballistic conductance per area along [100], in 1/(fΩ m²)", "methods_and_checks": ["Plane-wave DFT in VASP, for perfect, free-standing cuts through the crystal, relaxed in r²SCAN in their shortest repeat, and scaled to each other method's lattice. PBEsol+SOC has spin–orbit coupling. Sizes are nominal. The ballistic conductance counts the open channels at 300 K, and isn't a resistivity. It hasn't been checked against measurements."], "members": [{"member": "0.45 nm, of Pt3Si3", "note": "An atom moved by 0.7 Å from the ideal cut, so this has partly rebuilt itself, and may no longer have the named faces or the crystal's packing. In r²SCAN, PBEsol, RPBE and PBEsol+SOC it has a gap, so only thermal carriers conduct, and their number is very unsure, as these functionals usually underestimate gaps. The work function is then counted from within that gap.", "r²SCAN": 0.0001, "PBEsol": 0.0005, "RPBE": 0.0005, "PBEsol+SOC": 0.0004}, {"member": "0.64 nm, of Pt6Si6", "note": "An atom moved by 0.6 Å from the ideal cut, so this has partly rebuilt itself, and may no longer have the named faces or the crystal's packing. In r²SCAN, PBEsol, RPBE and PBEsol+SOC it has a gap, so only thermal carriers conduct, and their number is very unsure, as these functionals usually underestimate gaps. The work function is then counted from within that gap.", "r²SCAN": 0.0016, "PBEsol": 0.0024, "RPBE": 0.0032, "PBEsol+SOC": 0.0053}, {"member": "0.74 nm, of Pt8Si8", "note": "An atom moved by 1.6 Å from the ideal cut, so this has partly rebuilt itself, and may no longer have the named faces or the crystal's packing. In r²SCAN, PBEsol, RPBE and PBEsol+SOC it has a gap, so only thermal carriers conduct, and their number is very unsure, as these functionals usually underestimate gaps. The work function is then counted from within that gap.", "r²SCAN": 0.041, "PBEsol": 0.05, "RPBE": 0.11, "PBEsol+SOC": 0.149}, {"member": "0.98 nm, of Pt14Si14", "note": "An atom moved by 0.6 Å from the ideal cut, so this has partly rebuilt itself, and may no longer have the named faces or the crystal's packing.", "r²SCAN": 0.32, "PBEsol": 0.32, "RPBE": 0.311, "PBEsol+SOC": 0.318}, {"member": "1.17 nm, of Pt20Si20", "note": "An atom moved by 1.6 Å from the ideal cut, so this has partly rebuilt itself, and may no longer have the named faces or the crystal's packing.", "r²SCAN": 0.346, "PBEsol": 0.348, "RPBE": 0.339, "PBEsol+SOC": 0.32}], "agreement": {"margin": 0.01, "all methods": {"on_each_member's_sign": {"agree": 3, "disagree": 0, "too_close_to_tell": 2}, "on_each_pair's_order": {"agree": 8, "disagree": 0, "too_close_to_tell": 2}}, "PBEsol against r²SCAN": {"on_each_member's_sign": {"agree": 3, "disagree": 0, "too_close_to_tell": 2}, "on_each_pair's_order": {"agree": 9, "disagree": 0, "too_close_to_tell": 1}, "mean_difference": 0.00244, "mean_absolute_difference_as_percent_of_the_mean_size": 1.7, "mean_absolute_difference_in_changes_between_members_as_percent_of_their_mean_size": 1.9}, "RPBE against r²SCAN": {"on_each_member's_sign": {"agree": 3, "disagree": 0, "too_close_to_tell": 2}, "on_each_pair's_order": {"agree": 9, "disagree": 0, "too_close_to_tell": 1}, "mean_difference": 0.011, "mean_absolute_difference_as_percent_of_the_mean_size": 12.3, "mean_absolute_difference_in_changes_between_members_as_percent_of_their_mean_size": 16.3}, "PBEsol+SOC against r²SCAN": {"on_each_member's_sign": {"agree": 3, "disagree": 0, "too_close_to_tell": 2}, "on_each_pair's_order": {"agree": 8, "disagree": 0, "too_close_to_tell": 2}, "mean_difference": 0.0168, "mean_absolute_difference_as_percent_of_the_mean_size": 19.8, "mean_absolute_difference_in_changes_between_members_as_percent_of_their_mean_size": 27.1}}}, {"quantity": "the excess energy over the bulk and any surplus element, for the nominal surface, in J/m²", "methods_and_checks": ["Plane-wave DFT in VASP, for perfect, free-standing cuts through the crystal, relaxed in r²SCAN in their shortest repeat, and scaled to each other method's lattice. PBEsol+SOC has spin–orbit coupling. Sizes are nominal. The ballistic conductance counts the open channels at 300 K, and isn't a resistivity. It hasn't been checked against measurements."], "members": [{"member": "0.45 nm, of Pt3Si3", "note": "An atom moved by 0.7 Å from the ideal cut, so this has partly rebuilt itself, and may no longer have the named faces or the crystal's packing. In r²SCAN, PBEsol, RPBE and PBEsol+SOC it has a gap, so only thermal carriers conduct, and their number is very unsure, as these functionals usually underestimate gaps. The work function is then counted from within that gap.", "r²SCAN": 1.73, "PBEsol": 1.9, "RPBE": 1.32}, {"member": "0.64 nm, of Pt6Si6", "note": "An atom moved by 0.6 Å from the ideal cut, so this has partly rebuilt itself, and may no longer have the named faces or the crystal's packing. In r²SCAN, PBEsol, RPBE and PBEsol+SOC it has a gap, so only thermal carriers conduct, and their number is very unsure, as these functionals usually underestimate gaps. The work function is then counted from within that gap.", "r²SCAN": 1.54, "PBEsol": 1.67, "RPBE": 1.16}, {"member": "0.74 nm, of Pt8Si8", "note": "An atom moved by 1.6 Å from the ideal cut, so this has partly rebuilt itself, and may no longer have the named faces or the crystal's packing. In r²SCAN, PBEsol, RPBE and PBEsol+SOC it has a gap, so only thermal carriers conduct, and their number is very unsure, as these functionals usually underestimate gaps. The work function is then counted from within that gap.", "r²SCAN": 1.55, "PBEsol": 1.67, "RPBE": 1.18}, {"member": "0.98 nm, of Pt14Si14", "note": "An atom moved by 0.6 Å from the ideal cut, so this has partly rebuilt itself, and may no longer have the named faces or the crystal's packing.", "r²SCAN": 1.44, "PBEsol": 1.6, "RPBE": 1.1}, {"member": "1.17 nm, of Pt20Si20", "note": "An atom moved by 1.6 Å from the ideal cut, so this has partly rebuilt itself, and may no longer have the named faces or the crystal's packing.", "r²SCAN": 1.46, "PBEsol": 1.61, "RPBE": 1.12}], "agreement": {"margin": 0.03, "all methods": {"on_each_member's_sign": {"agree": 5, "disagree": 0}, "on_each_pair's_order": {"agree": 8, "disagree": 0, "too_close_to_tell": 2}}, "PBEsol against r²SCAN": {"on_each_member's_sign": {"agree": 5, "disagree": 0}, "on_each_pair's_order": {"agree": 8, "disagree": 0, "too_close_to_tell": 2}, "mean_difference": 0.146, "mean_absolute_difference_as_percent_of_the_mean_size": 9.5, "mean_absolute_difference_in_changes_between_members_as_percent_of_their_mean_size": 19.4}, "RPBE against r²SCAN": {"on_each_member's_sign": {"agree": 5, "disagree": 0}, "on_each_pair's_order": {"agree": 8, "disagree": 0, "too_close_to_tell": 2}, "mean_difference": -0.368, "mean_absolute_difference_as_percent_of_the_mean_size": 23.8, "mean_absolute_difference_in_changes_between_members_as_percent_of_their_mean_size": 26.9}}}]}